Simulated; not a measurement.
{"material": "Imm2 Cu₂GeTe₃(010) on Pnma Sb₂Se₃(100)", "family": "metals on semiconductors and insulators", "design": {"substrate": "Sb2Se3", "film": "Cu2GeTe3", "fit": 1}, "method": "One abrupt interface between two stoichiometric slabs in vacuum, at 0 K, with the film strained to the substrate. Each crystal was relaxed beforehand in r²SCAN+rVV10 in VASP. The learned potential PET-MAD ranked its faces and endings, and with D3 chose the arrangement, and but for a ferromagnet set the film's thinning and inner displacements and each slab's far face, which DFT holds as they are. r²SCAN+rVV10 in our DFT code (PAW, 480 eV, dipole correction) relaxed up to 6 Å on each side of the interface, and the same atoms of each slab alone, for up to three pairs of endings. The values are those of the pair with the highest work of separation less what its two cuts cost in the potential. Band edges are those of the unstrained bulk crystals in HSE06, plus any spin–orbit shift from r²SCAN in VASP, lined up by the atoms' potentials in each slab's middle, and followed to the interface along any field there.", "check_against_measurements": {"summary": "The barriers were compared with published measurements on 249 pairs, whatever face was measured and with a pair's two barriers related by its measured gap, and were 0.45 eV off for electrons and 0.53 for holes (root mean square), with the largest misses on wide gaps. Their differences between two substrates under one metal beat predicting none, though for electrons only narrowly without the gaps of over 5 eV, but those between two metals on one substrate didn't: they were 0.44 eV off against 0.38, though 70% of those measured at 0.2 eV or more had the right sign. The works were compared with those of 62 pairs, mostly from liquid drops on ceramics or glass and then raised by 28% (the median by which the solid metals' calculated surface energies exceed their liquids' measured surface tensions), and were 0.76 J/m² too high on average, most of all on nitrides, SiC and diamond, and their differences were worse than predicting none (1.04 against 0.54 J/m²). The dipole is unchecked. Where two metals' barriers were calculated to differ by 0.65 eV or more, the measured difference was typically a third of that, so a ranking of metals is the calculation's, and may not hold in real contacts. The 25 electron barriers that were calculated at 0.6 eV or less, with 1.5 eV or more for holes, were 0.5 eV too low on average. About a fifth of the library was added after this comparison: most of its magnets, ordered alloys and semimetals, every crystal of over 24 atoms, and those with Pr, Nd or a noble gas. Eleven electron barriers with those metals, seven of them Cr's, were then 0.77 eV off, or 0.43 without Cr on BN, which was 2.2 eV too low. Three more were stopped unfinished.", "properties": {"electron barrier": {"bar": "missed, with an error in a change of substrate of 0.63 eV, against a bar of 0.40 and 1.31 for predicting no change", "least_change_taken_as_resolved": "0.65 eV"}, "hole barrier": {"bar": "missed, with an error in a change of substrate of 0.80 eV, against a bar of 0.40 and 1.71 for predicting no change", "least_change_taken_as_resolved": "0.8 eV"}}, "failed": {"a barrier's change between two metals on one substrate": "an error of 0.44 eV, against a bar of 0.40 and 0.38 for predicting no change", "work of separation": "an error in a change of 1.04 J/m², against a bar of 0.45 and 0.54 for predicting no change"}}, "known_limit": "Against measurements of liquid metals on crystals with a gap, this method's works of separation did worse than predicting no change. They are those of ideal, clean faces, and can be many times the measured ones, above all on diamond, SiC and nitrides.", "warnings": ["Nothing tests whether the two crystals would react, or whether this interface could be grown. Other faces, endings or oxygen contents can give very different values."], "substrate": {"formula": "Sb2Se3", "space_group": "Pnma", "lattice_lengths_A": [11.993, 3.991, 11.636], "face": "(100)", "cells_in_the_ending": 1, "outer_planes_before_relaxing": "Se, SbSe at 0.9 Å, SbSe at 2.0 Å, SbSe at 3.0 Å", "hse06_gap_eV": 1.34, "spin_orbit_coupling_included": true, "bare_ionisation_energy_eV": 5.47, "bare_electron_affinity_eV": 4.13}, "film": {"formula": "Cu2GeTe3", "space_group": "Imm2", "lattice_lengths_A": [4.28, 12.592, 5.886], "face": "(010)", "cells_in_the_ending": 1, "outer_planes_before_relaxing": "CuTe, GeTe at 2.2 Å", "bare_work_function_eV": 4.41}, "fit": "6 cells of Cu₂GeTe₃(010) on 3 of Sb₂Se₃(100), with [10-2] along [010], in 139.3 Å² and 192 atoms; the film is strained by −3.0% and −4.9% in the plane and +3.7% along its normal", "values": {"electron_barrier_eV": 0.15, "hole_barrier_eV": 1.19, "work_of_separation_J_per_m2": 0.22, "shortest_distance_across_A": 2.51, "interface_dipole_eV": 0.13}, "standard_errors": {}, "definitions": {"electron_barrier_eV": "The substrate's conduction edge less the Fermi level.", "hole_barrier_eV": "The Fermi level less the substrate's valence edge.", "work_of_separation_J_per_m2": "The energy to part the interface into two relaxed slabs, with the film still strained.", "shortest_distance_across_A": "The shortest distance between an atom of the substrate and one of the film.", "interface_dipole_eV": "How far joining raises the film's levels against the substrate's, from where a common vacuum level puts them."}, "search": ["the learned potential PET-MAD, with D3's dispersion, relaxed 32 placings, and has a work of separation of 0.26 J/m² for this one", "Sb₂Se₃ ends, before relaxing and in one cell of its face, in Se, SbSe at 0.9 Å, SbSe at 2.0 Å, SbSe at 3.0 Å", "Cu₂GeTe₃ ends, before relaxing and in one cell of its face, in CuTe, GeTe at 2.2 Å"], "other_endings": [], "bonding": "shortest distance across 2.51 Å (Cu–Se, the film's atom first); contacts within 1.17 times their covalent radii and 0.7 Å of both atoms' shortest: Cu–Se 0.7 per nm² at 2.51 Å, Te–Se 0.7 per nm² at 3.02 Å", "structure": {"cell_A": [[-11.974, 0.0, 0.0], [-3.991, -11.636, 0.0], [0.0, 0.0, 50.4]], "symbols": "Se Sb Se Se Sb Sb Se Se Sb Se Se Sb Se Se Sb Sb Se Se Sb Se Se Sb Se Se Sb Sb Se Se Sb Se Se Sb Se Se Sb Sb Se Se Sb Se Se Sb Se Se Sb Sb Se Se Sb Se Se Sb Se Se Sb Sb Se Se Sb Se Se Sb Se Se Sb Sb Se Se Sb Se Se Sb Se Se Sb Sb Se Se Sb Se Se Sb Se Se Sb Sb Se Se Sb Se Se Sb Se Se Sb Sb Se Se Sb Se Se Sb Se Se Sb Sb Se Se Sb Se Se Sb Se Se Sb Sb Se Se Sb Se Te Cu Ge Te Cu Te Te Cu Ge Te Cu Te Te Cu Ge Te Cu Te Te Cu Ge Te Cu Te Te Cu Ge Te Cu Te Te Cu Ge Te Cu Te Te Cu Ge Te Cu Te Te Cu Ge Te Cu Te Te Cu Ge Te Cu Te Te Cu Ge Te Cu Te Te Cu Ge Te Cu Te Te Cu Ge Te Cu Te", "substrate_atoms": 120, "positions_from_the_learned_potential_A": [[-10.98, -9.42, 6.74], [-8.99, -11.11, 7.61], [-8.99, -6.36, 7.56], [-10.98, -1.55, 8.74], [-10.98, -7.59, 8.8], [-8.99, -3.76, 9.72], [-8.98, -10.14, 9.99], [-10.98, -5.22, 10.82], [-10.98, -0.42, 11.06], [-8.98, -2.25, 11.89], [-10.98, -8.07, 12.84], [-8.98, -6.26, 13.62], [-8.98, -11.0, 13.84], [-10.98, -4.33, 14.73], [-10.98, -9.64, 15.01], [-8.98, -2.0, 15.73], [-8.98, -7.3, 16.01], [-10.98, -0.63, 16.9], [-10.98, -5.38, 17.11], [-8.98, -3.57, 17.89], [-10.98, -9.39, 18.84], [-8.98, -11.2, 19.62], [-8.98, -6.45, 19.83], [-10.98, -1.49, 20.72], [-10.98, -7.81, 21.0], [-8.98, -3.82, 21.72], [-8.98, -10.15, 22.0], [-10.98, -5.18, 22.89], [-10.98, -0.44, 23.1], [-8.98, -2.25, 23.88], [-11.02, -8.03, 24.83], [-9.02, -6.21, 25.62], [-9.0, -10.94, 25.85], [-11.04, -4.41, 26.74], [-10.95, -9.57, 27.0], [-9.02, -1.57, 27.63], [-8.95, -7.39, 27.96], [-10.96, -0.52, 29.13], [-11.01, -5.4, 29.14], [-8.95, -3.64, 29.6], [-6.99, -9.42, 6.74], [-5.0, -11.11, 7.61], [-5.0, -6.36, 7.56], [-6.99, -1.55, 8.74], [-6.99, -7.59, 8.8], [-4.99, -3.76, 9.72], [-4.99, -10.14, 9.99], [-6.99, -5.22, 10.82], [-6.99, -0.42, 11.06], [-4.99, -2.25, 11.89], [-6.99, -8.07, 12.84], [-4.99, -6.26, 13.62], [-4.99, -11.0, 13.84], [-6.99, -4.33, 14.73], [-6.99, -9.64, 15.01], [-4.99, -2.0, 15.73], [-4.99, -7.3, 16.01], [-6.99, -0.63, 16.9], [-6.99, -5.38, 17.11], [-4.99, -3.57, 17.89], [-6.99, -9.39, 18.84], [-4.99, -11.2, 19.62], [-4.99, -6.45, 19.83], [-6.99, -1.49, 20.72], [-6.99, -7.81, 21.0], [-4.99, -3.82, 21.72], [-4.99, -10.15, 22.0], [-6.99, -5.18, 22.89], [-6.99, -0.44, 23.1], [-4.99, -2.25, 23.88], [-6.97, -8.06, 24.8], [-4.99, -6.21, 25.59], [-4.98, -11.04, 25.92], [-6.95, -4.37, 26.66], [-7.05, -9.46, 27.01], [-5.01, -1.84, 27.77], [-4.99, -7.4, 27.93], [-7.03, -0.52, 29.01], [-6.95, -5.34, 29.06], [-5.06, -3.51, 29.84], [-14.97, -9.42, 6.74], [-12.98, -11.11, 7.61], [-12.98, -6.36, 7.56], [-2.99, -1.55, 8.74], [-3.0, -7.59, 8.8], [-12.98, -3.76, 9.72], [-12.97, -10.14, 9.99], [-3.0, -5.22, 10.82], [-3.0, -0.42, 11.06], [-1.0, -2.25, 11.89], [-2.99, -8.07, 12.84], [-12.97, -6.26, 13.62], [-12.97, -11.0, 13.84], [-2.99, -4.33, 14.73], [-14.97, -9.64, 15.01], [-1.0, -2.0, 15.73], [-12.97, -7.3, 16.01], [-2.99, -0.63, 16.9], [-2.99, -5.38, 17.11], [-12.97, -3.57, 17.89], [-14.97, -9.39, 18.84], [-12.97, -11.2, 19.62], [-12.97, -6.45, 19.83], [-2.99, -1.49, 20.72], [-2.99, -7.81, 21.0], [-12.97, -3.82, 21.72], [-12.97, -10.15, 22.0], [-2.99, -5.18, 22.89], [-2.99, -0.44, 23.1], [-1.0, -2.25, 23.88], [-3.01, -8.1, 24.79], [-12.97, -6.18, 25.64], [-12.97, -10.95, 25.85], [-3.01, -4.28, 26.73], [-14.97, -9.44, 27.02], [-0.98, -1.51, 27.69], [-13.03, -7.32, 28.01], [-3.01, -0.54, 29.05], [-3.0, -5.31, 29.09], [-13.0, -3.76, 30.12], [-14.35, -8.39, 43.66], [-7.2, -8.79, 42.96], [-3.34, -8.01, 41.3], [-5.59, -9.39, 41.18], [-6.8, -8.92, 39.02], [-14.12, -8.46, 39.01], [-5.51, -9.39, 36.87], [-3.46, -7.97, 36.91], [-6.66, -8.98, 34.54], [-14.21, -8.45, 34.75], [-3.87, -7.93, 32.96], [-4.13, -5.52, 32.44], [-13.02, -4.51, 43.66], [-5.87, -4.91, 42.96], [-2.01, -4.13, 41.3], [-4.26, -5.51, 41.18], [-5.47, -5.04, 39.02], [-12.79, -4.58, 39.01], [-4.13, -5.56, 36.95], [-2.12, -4.09, 36.87], [-5.29, -5.1, 34.68], [-12.98, -4.48, 34.62], [-2.08, -3.91, 32.35], [-3.1, -1.56, 32.29], [-7.7, -6.45, 43.66], [-12.53, -6.85, 42.96], [-8.66, -6.07, 41.3], [-10.91, -7.45, 41.18], [-12.12, -6.98, 39.02], [-7.47, -6.52, 39.01], [-10.83, -7.46, 36.87], [-8.77, -6.04, 36.88], [-12.01, -6.98, 34.58], [-7.57, -6.46, 34.7], [-9.2, -5.83, 32.94], [-9.72, -3.45, 32.44], [-11.69, -0.63, 43.66], [-4.54, -1.03, 42.96], [-0.68, -0.25, 41.3], [-2.93, -1.64, 41.18], [-4.14, -1.17, 39.02], [-11.46, -0.7, 39.01], [-2.8, -1.68, 36.95], [-0.83, -0.14, 36.95], [-3.97, -1.24, 34.67], [-11.61, -0.64, 34.79], [-1.2, -0.08, 32.94], [-5.71, -9.38, 32.16], [-6.37, -2.57, 43.66], [-11.2, -2.97, 42.96], [-7.33, -2.19, 41.3], [-9.58, -3.57, 41.18], [-10.79, -3.11, 39.02], [-6.14, -2.64, 39.01], [-9.46, -3.64, 36.99], [-7.47, -2.13, 36.93], [-10.7, -3.15, 34.78], [-6.24, -2.61, 34.78], [-7.77, -1.97, 32.94], [-12.33, -11.3, 32.2], [-9.03, -10.33, 43.66], [-13.86, -10.72, 42.96], [-9.99, -9.95, 41.3], [-12.25, -11.33, 41.18], [-13.45, -10.86, 39.02], [-8.8, -10.4, 39.01], [-12.14, -11.37, 36.89], [-10.14, -9.86, 36.93], [-13.3, -10.95, 34.58], [-8.91, -10.38, 34.77], [-10.5, -9.79, 32.95], [-10.98, -7.44, 32.23]], "relaxed_positions_A": [[-10.98, -9.42, 6.74], [-8.99, -11.11, 7.61], [-8.99, -6.36, 7.56], [-10.98, -1.55, 8.74], [-10.98, -7.59, 8.8], [-8.99, -3.76, 9.72], [-8.98, -10.14, 9.99], [-10.98, -5.22, 10.82], [-10.98, -0.42, 11.06], [-8.98, -2.25, 11.89], [-10.98, -8.07, 12.84], [-8.98, -6.26, 13.62], [-8.98, -11.0, 13.84], [-10.98, -4.33, 14.73], [-10.98, -9.64, 15.01], [-8.98, -2.0, 15.73], [-8.98, -7.3, 16.01], [-10.98, -0.63, 16.9], [-10.98, -5.38, 17.11], [-8.98, -3.57, 17.89], [-10.98, -9.39, 18.84], [-8.98, -11.2, 19.62], [-8.98, -6.45, 19.83], [-10.98, -1.49, 20.72], [-10.98, -7.81, 21.0], [-8.98, -3.82, 21.72], [-8.98, -10.15, 22.0], [-10.98, -5.18, 22.89], [-10.98, -0.44, 23.1], [-8.98, -2.25, 23.88], [-11.01, -8.05, 24.81], [-9.02, -6.24, 25.61], [-9.0, -10.94, 25.82], [-11.01, -4.41, 26.71], [-10.95, -9.57, 26.98], [-9.03, -1.61, 27.61], [-8.95, -7.4, 27.94], [-10.96, -0.53, 29.11], [-11.0, -5.34, 29.15], [-8.93, -3.58, 29.61], [-6.99, -9.42, 6.74], [-5.0, -11.11, 7.61], [-5.0, -6.36, 7.56], [-6.99, -1.55, 8.74], [-6.99, -7.59, 8.8], [-4.99, -3.76, 9.72], [-4.99, -10.14, 9.99], [-6.99, -5.22, 10.82], [-6.99, -0.42, 11.06], [-4.99, -2.25, 11.89], [-6.99, -8.07, 12.84], [-4.99, -6.26, 13.62], [-4.99, -11.0, 13.84], [-6.99, -4.33, 14.73], [-6.99, -9.64, 15.01], [-4.99, -2.0, 15.73], [-4.99, -7.3, 16.01], [-6.99, -0.63, 16.9], [-6.99, -5.38, 17.11], [-4.99, -3.57, 17.89], [-6.99, -9.39, 18.84], [-4.99, -11.2, 19.62], [-4.99, -6.45, 19.83], [-6.99, -1.49, 20.72], [-6.99, -7.81, 21.0], [-4.99, -3.82, 21.72], [-4.99, -10.15, 22.0], [-6.99, -5.18, 22.89], [-6.99, -0.44, 23.1], [-4.99, -2.25, 23.88], [-6.96, -8.07, 24.77], [-4.98, -6.22, 25.58], [-4.96, -11.02, 25.89], [-6.95, -4.37, 26.63], [-7.04, -9.46, 26.99], [-4.98, -1.83, 27.68], [-4.99, -7.39, 27.91], [-7.01, -0.56, 28.95], [-6.93, -5.27, 29.04], [-5.04, -3.46, 29.81], [-14.97, -9.42, 6.74], [-12.98, -11.11, 7.61], [-12.98, -6.36, 7.56], [-2.99, -1.55, 8.74], [-3.0, -7.59, 8.8], [-12.98, -3.76, 9.72], [-12.97, -10.14, 9.99], [-3.0, -5.22, 10.82], [-3.0, -0.42, 11.06], [-1.0, -2.25, 11.89], [-2.99, -8.07, 12.84], [-12.97, -6.26, 13.62], [-12.97, -11.0, 13.84], [-2.99, -4.33, 14.73], [-14.97, -9.64, 15.01], [-1.0, -2.0, 15.73], [-12.97, -7.3, 16.01], [-2.99, -0.63, 16.9], [-2.99, -5.38, 17.11], [-12.97, -3.57, 17.89], [-14.97, -9.39, 18.84], [-12.97, -11.2, 19.62], [-12.97, -6.45, 19.83], [-2.99, -1.49, 20.72], [-2.99, -7.81, 21.0], [-12.97, -3.82, 21.72], [-12.97, -10.15, 22.0], [-2.99, -5.18, 22.89], [-2.99, -0.44, 23.1], [-1.0, -2.25, 23.88], [-3.0, -8.1, 24.79], [-12.96, -6.18, 25.64], [-12.97, -10.94, 25.83], [-2.99, -4.3, 26.71], [-14.96, -9.45, 27.01], [-0.98, -1.5, 27.67], [-13.01, -7.32, 28.0], [-3.01, -0.54, 29.01], [-2.99, -5.25, 29.12], [-13.0, -3.72, 30.13], [-14.36, -8.38, 43.66], [-7.22, -8.78, 42.95], [-3.35, -8.01, 41.3], [-5.6, -9.39, 41.18], [-6.81, -8.92, 39.01], [-14.14, -8.45, 39.0], [-5.51, -9.39, 36.88], [-3.49, -7.95, 36.91], [-6.65, -8.99, 34.54], [-14.21, -8.46, 34.79], [-3.81, -7.95, 32.98], [-4.16, -5.57, 32.38], [-13.03, -4.51, 43.66], [-5.89, -4.9, 42.95], [-2.02, -4.13, 41.3], [-4.27, -5.51, 41.18], [-5.48, -5.04, 39.01], [-12.8, -4.58, 39.0], [-4.16, -5.56, 36.94], [-2.15, -4.09, 36.87], [-5.3, -5.09, 34.65], [-13.01, -4.5, 34.63], [-2.14, -3.96, 32.37], [-3.08, -1.59, 32.34], [-7.71, -6.45, 43.66], [-12.54, -6.84, 42.95], [-8.67, -6.07, 41.3], [-10.93, -7.45, 41.18], [-12.13, -6.98, 39.01], [-7.48, -6.52, 39.0], [-10.83, -7.46, 36.87], [-8.79, -6.05, 36.88], [-12.0, -6.99, 34.56], [-7.57, -6.48, 34.71], [-9.2, -5.85, 32.96], [-9.74, -3.46, 32.51], [-11.7, -0.63, 43.66], [-4.55, -1.02, 42.95], [-0.69, -0.25, 41.3], [-2.94, -1.63, 41.18], [-4.15, -1.16, 39.01], [-11.47, -0.7, 39.0], [-2.8, -1.68, 36.96], [-0.86, -0.14, 36.96], [-4.0, -1.23, 34.7], [-11.61, -0.63, 34.82], [-1.19, -0.1, 32.96], [-5.64, -9.41, 32.17], [-6.38, -2.57, 43.66], [-11.21, -2.96, 42.95], [-7.34, -2.19, 41.3], [-9.6, -3.57, 41.18], [-10.8, -3.1, 39.01], [-6.15, -2.64, 39.0], [-9.46, -3.64, 37.0], [-7.49, -2.13, 36.93], [-10.75, -3.16, 34.83], [-6.26, -2.6, 34.79], [-7.81, -1.97, 32.99], [-12.31, -11.31, 32.21], [-9.04, -10.32, 43.66], [-13.87, -10.72, 42.95], [-10.0, -9.95, 41.3], [-12.26, -11.33, 41.18], [-13.46, -10.86, 39.01], [-8.81, -10.39, 39.0], [-12.13, -11.37, 36.9], [-10.16, -9.86, 36.93], [-13.3, -10.96, 34.59], [-8.93, -10.36, 34.79], [-10.47, -9.8, 32.94], [-10.94, -7.46, 32.2]], "largest_force_eV_per_A": 0.014}, "run_times": ["structure search with the learned potential PET-MAD and D3 (192 atoms): 285 s on 16 vCPUs (AMD EPYC).", "r²SCAN+rVV10 potentials and edges of a bulk crystal in our DFT code (20 atoms): 27 s on 16 vCPUs (AMD EPYC).", "HSE06 band edges of a bulk crystal in our DFT code (20 atoms): 43 s on 16 vCPUs (AMD EPYC).", "r²SCAN+rVV10 relaxation of a slab in our DFT code, 3 runs (72 to 192 atoms): 92 to 839 s each on 16 vCPUs (AMD EPYC).", "r²SCAN+rVV10 single point of a slab in our DFT code (192 atoms): 570 s on 60 vCPUs (AMD EPYC).", "r²SCAN+rVV10 single point of a slab in our DFT code, 2 runs (72 to 120 atoms): 424 to 651 s each on 16 vCPUs (AMD EPYC)."]}